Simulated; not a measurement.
{"material": "Fm-3m MgO(100) on Fm-3m NiO(100)", "family": "junctions of semiconductors and insulators", "design": {"substrate": "NiO", "film": "MgO", "fit": 1}, "method": "One abrupt interface between two stoichiometric slabs in vacuum, at 0 K, with the film strained to the substrate. Indices are on the axes of each space group's standard setting. Each crystal was relaxed beforehand in r²SCAN+rVV10 in VASP. The learned potential PET-MAD ranked its faces and endings, and with D3 chose the arrangement, and but for magnetic metals and some other magnets set the film's thinning and inner displacements and each slab's far face, which DFT holds as they are. r²SCAN+rVV10 in our DFT code (PAW, 480 eV, dipole correction) relaxed up to 6 Å on each side of the interface, and the same atoms of each slab alone, for up to three pairs of endings. The values are those of the pair with the highest work of separation less the cost of its two cuts, which is the potential's less what the bare slabs gain in DFT. Band edges are those of the unstrained bulk crystals in HSE06, plus any spin–orbit shift from r²SCAN in VASP, lined up by the atoms' potentials in each slab's middle, and followed to the interface along any field there.", "check_against_measurements": {"summary": "The valence offsets were compared with published measurements on 103 pairs, whatever face was measured, and the conduction offsets on 40, many of them derived from measured gaps. They were 0.91 and 0.93 eV off (root mean square). Half of the valence offsets were within 0.38 eV, but 19 missed by over 1 eV, and the worst by 3.9 eV. Sorted afterwards, those with a face that is said to be made neutral by a partly filled plane, or with a warning of a field, did no better than predicting no change, and those with a gap of over 6 eV were about 1.2 eV off. The work and the dipole are unchecked. About a fifth of the library was added after this comparison: most of its magnets, ordered alloys and semimetals, every crystal of over 24 atoms, and those with Pr, Nd or a noble gas.", "properties": {"valence offset": {"bar": "missed, with a mean error in a change of 0.92 eV, against a bar of 0.35 and 1.76 for predicting no change", "least_change_taken_as_resolved": "0.95 eV"}, "conduction offset": {"bar": "missed, with a mean error in a change of 0.70 eV, against a bar of 0.35 and 1.42 for predicting no change", "least_change_taken_as_resolved": "0.95 eV"}}}, "known_limit": "Our DFT code often warns that a k-mesh, which is shifted off Γ, lacks the crystal's symmetry. For 107 bulk crystals with that warning, the HSE06 gaps were within 0.1 eV of VASP's. Its effect on the slabs is untested.", "warnings": ["HSE06 can miss a magnet's gap by over 1 eV. It makes those of iron(III)'s and chromium(III)'s oxides too wide, and those of manganese(II)'s compounds too narrow.", "Nothing tests how far the two crystals would react in time, or whether this interface could be grown. Other faces, endings or oxygen contents can give very different values."], "substrate": {"formula": "NiO", "space_group": "Fm-3m", "lattice_lengths_A": [4.149, 4.149, 4.149], "face": "(100)", "cells_in_the_ending": 1, "outer_planes_before_relaxing": "Ni₂O₂, Ni₂O₂ at 2.1 Å", "on_the_relaxed_bare_face": "each element's outermost atom lies at a depth of 0.0 Å for O and 0.0 Å for Ni", "space_group_note": "The group is that without the spins. The cell was relaxed in a magnetic order of lower symmetry.", "hse06_gap_eV": 4.63, "r2scan_rvv10_gap_without_spin_orbit_coupling_eV": 2.4, "spin_orbit_coupling_included": false, "bare_ionisation_energy_eV": 6.06, "bare_electron_affinity_eV": 1.44}, "film": {"formula": "MgO", "space_group": "Fm-3m", "lattice_lengths_A": [4.185, 4.185, 4.185], "face": "(100)", "cells_in_the_ending": 1, "outer_planes_before_relaxing": "MgO, MgO at 2.1 Å", "on_the_relaxed_bare_face": "each element's outermost atom lies at a depth of 0.0 Å for O and 0.0 Å for Mg", "note": "The lattice lengths are the unstrained crystal's, and the bare levels the strained film's.", "hse06_gap_eV": 6.69, "r2scan_rvv10_gap_without_spin_orbit_coupling_eV": 5.78, "spin_orbit_coupling_included": false, "bare_ionisation_energy_eV": 6.26, "bare_electron_affinity_eV": -0.43}, "fit": "2 cells of MgO(100) on 1 of NiO(100), with [011] along [011], in 17.2 Å² and 72 atoms; the film is strained by −0.8% and −0.9% in the plane and +0.7% along its normal", "values": {"valence_offset_eV": -1.21, "conduction_offset_eV": 0.86, "work_of_separation_J_per_m2": 2.64, "shortest_distance_across_A": 2.09, "interface_dipole_eV": -1.01, "alignment": "straddling (type I), with the lower conduction edge in NiO and the higher valence edge in NiO"}, "standard_errors": {}, "definitions": {"valence_offset_eV": "The film's valence edge less the substrate's.", "conduction_offset_eV": "The film's conduction edge less the substrate's.", "work_of_separation_J_per_m2": "The energy to part the interface into two relaxed slabs, with the film still strained.", "shortest_distance_across_A": "The shortest distance between an atom of the substrate and one of the film.", "interface_dipole_eV": "How far joining raises the film's levels against the substrate's, from where a common vacuum level puts them."}, "search": ["the learned potential PET-MAD, with D3's dispersion, relaxed 32 placings, and has a work of separation of 2.68 J/m² for this one", "NiO ends, before relaxing and in one cell of its face, in Ni₂O₂, Ni₂O₂ at 2.1 Å", "MgO ends, before relaxing and in one cell of its face, in MgO, MgO at 2.1 Å", "the potential has no spin, and was given Mg in place of Ni"], "other_endings": [], "bonding": "shortest distance across 2.09 Å (Mg–O, the film's atom first); contacts within 1.17 times their covalent radii and 0.7 Å of both atoms' shortest: Mg–O 11.6 per nm² at 2.09 Å, O–Ni 11.6 per nm² at 2.11 Å", "magnetism": ["bulk NiO is antiferromagnetic, with 1.6 µB on Ni, which came lowest from 3 collinear starts in VASP's r²SCAN before it was relaxed, by 170 meV for each magnetic atom; longer and non-collinear orders weren't tried, and the real crystal's may differ", "in our DFT code's spheres, which differ from VASP's, its magnetic atoms nearest the interface have 1.6 µB on Ni, against 1.6 µB on Ni at the bare face; inside the slab they have 1.6 µB on Ni", "NiO's cells are counted as magnetic ones, and its slab's moments needn't cancel", "with spins started as in the bulk, the joined cell has 0.0 µB, and its parts 0.0"], "moments_of_the_structures_atoms_bohr_magnetons": [1.56, 0.06, -1.56, -0.06, 1.58, -0.03, -1.58, 0.03, 1.56, -0.0, -1.57, 0.0, 1.57, -0.0, -1.57, 0.0, 1.57, 0.0, -1.57, -0.0, 1.57, 0.0, -1.57, -0.0, 1.57, 0.0, -1.57, -0.0, 1.58, 0.0, -1.58, -0.0, 1.57, -0.05, -1.57, 0.05, -0.0, 0.0, -0.0, 0.0, -0.0, 0.0, 0.0, 0.0, -0.0, 0.0, -0.0, 0.0, -0.0, 0.0, -0.0, -0.0, 0.0, -0.04, 0.0, -0.0, 0.0, 0.0, 0.0, 0.0, -0.0, 0.0, 0.0, 0.0, 0.0, 0.0, 0.0, -0.0, 0.0, 0.0, -0.0, 0.04], "structure": {"cell_A": [[2.936, 0.0, 0.0], [0.0, 5.862, 0.0], [0.0, 0.0, 50.4]], "symbols": "Ni O Ni O Ni O Ni O Ni O Ni O Ni O Ni O Ni O Ni O Ni O Ni O Ni O Ni O Ni O Ni O Ni O Ni O Mg O Mg O Mg O Mg O Mg O Mg O Mg O Mg O Mg O Mg O Mg O Mg O Mg O Mg O Mg O Mg O Mg O Mg O", "substrate_atoms": 36, "positions_from_the_learned_potential_A": [[2.93, 5.84, 7.35], [1.47, 1.44, 7.34], [2.93, 2.91, 7.36], [1.47, 4.37, 7.34], [1.47, 1.44, 9.45], [2.93, 2.91, 9.47], [1.47, 4.37, 9.45], [2.93, 5.84, 9.47], [2.94, 2.91, 11.56], [1.47, 4.37, 11.57], [2.94, 5.84, 11.56], [1.47, 1.44, 11.57], [1.47, 4.37, 13.67], [0.0, 5.84, 13.67], [1.47, 1.44, 13.67], [0.0, 2.91, 13.67], [0.0, 5.84, 15.74], [1.47, 1.45, 15.74], [0.0, 2.91, 15.74], [1.47, 4.38, 15.74], [1.47, 1.45, 17.81], [0.0, 2.92, 17.81], [1.47, 4.38, 17.81], [0.0, 5.85, 17.81], [0.0, 2.92, 19.91], [1.47, 4.38, 19.92], [0.0, 5.85, 19.91], [1.47, 1.45, 19.92], [1.47, 4.38, 22.01], [0.0, 5.85, 22.02], [1.47, 1.45, 22.02], [0.0, 2.92, 22.02], [0.0, 5.85, 24.12], [1.47, 1.45, 24.12], [0.0, 2.91, 24.12], [1.47, 4.38, 24.11], [1.47, 4.38, 43.04], [0.01, 2.91, 43.06], [0.01, 2.91, 40.95], [1.47, 4.38, 40.93], [1.47, 1.45, 38.84], [0.01, 2.91, 38.82], [0.01, 2.91, 36.73], [1.48, 1.45, 36.73], [1.48, 4.38, 34.62], [0.01, 2.91, 34.62], [0.01, 2.91, 32.52], [1.48, 4.38, 32.52], [1.47, 4.38, 30.42], [0.01, 2.91, 30.42], [0.01, 2.91, 28.32], [1.47, 4.38, 28.32], [1.47, 4.38, 26.22], [0.0, 2.91, 26.22], [1.47, 1.45, 43.04], [0.01, 5.85, 43.06], [0.01, 5.85, 40.95], [1.47, 1.45, 40.93], [1.47, 4.38, 38.84], [0.01, 5.85, 38.82], [0.01, 5.85, 36.73], [1.48, 4.38, 36.73], [1.48, 1.45, 34.62], [0.01, 5.85, 34.62], [0.01, 5.85, 32.52], [1.48, 1.45, 32.52], [1.48, 1.45, 30.42], [0.01, 5.85, 30.42], [0.01, 5.85, 28.32], [1.47, 1.45, 28.32], [1.47, 1.45, 26.22], [0.0, 5.85, 26.22]], "relaxed_positions_A": [[2.93, 5.84, 7.35], [1.47, 1.44, 7.34], [2.93, 2.91, 7.36], [1.47, 4.37, 7.34], [1.47, 1.44, 9.45], [2.93, 2.91, 9.47], [1.47, 4.37, 9.45], [2.93, 5.84, 9.47], [2.94, 2.91, 11.56], [1.47, 4.37, 11.57], [2.94, 5.84, 11.56], [1.47, 1.44, 11.57], [1.47, 4.37, 13.67], [0.0, 5.84, 13.67], [1.47, 1.44, 13.67], [0.0, 2.91, 13.67], [0.0, 5.84, 15.74], [1.47, 1.45, 15.74], [0.0, 2.91, 15.74], [1.47, 4.38, 15.74], [1.47, 1.45, 17.81], [0.0, 2.92, 17.81], [1.47, 4.38, 17.81], [0.0, 5.85, 17.81], [0.0, 2.92, 19.91], [1.47, 4.38, 19.91], [0.0, 5.85, 19.91], [1.47, 1.45, 19.91], [1.47, 4.38, 22.0], [0.0, 5.85, 22.0], [1.47, 1.45, 22.0], [0.0, 2.92, 22.0], [0.0, 5.85, 24.08], [1.47, 1.45, 24.07], [0.0, 2.92, 24.08], [1.47, 4.39, 24.07], [1.47, 4.38, 43.05], [0.0, 2.92, 43.07], [0.0, 2.92, 40.95], [1.47, 4.38, 40.94], [1.47, 1.45, 38.85], [0.0, 2.92, 38.83], [0.01, 2.92, 36.74], [1.47, 1.45, 36.74], [1.47, 4.38, 34.63], [0.01, 2.92, 34.63], [0.01, 2.92, 32.53], [1.47, 4.38, 32.53], [1.47, 4.38, 30.41], [0.01, 2.92, 30.41], [0.01, 2.92, 28.3], [1.47, 4.38, 28.3], [1.47, 4.38, 26.16], [0.0, 2.92, 26.19], [1.47, 1.45, 43.05], [0.0, 5.85, 43.07], [0.0, 5.85, 40.95], [1.47, 1.45, 40.94], [1.47, 4.38, 38.85], [0.0, 5.85, 38.83], [0.01, 5.85, 36.74], [1.47, 4.38, 36.74], [1.47, 1.45, 34.63], [0.01, 5.85, 34.63], [0.01, 5.85, 32.53], [1.47, 1.45, 32.53], [1.47, 1.45, 30.41], [0.01, 5.85, 30.41], [0.01, 5.85, 28.3], [1.47, 1.45, 28.3], [1.47, 1.45, 26.16], [0.0, 5.85, 26.19]], "largest_force_eV_per_A": 0.037}, "run_times": ["structure search with the learned potential PET-MAD and D3 (72 atoms): 116 s on 16 vCPUs (AMD EPYC).", "r²SCAN+rVV10 potentials and edges of a bulk crystal in our DFT code, 2 runs (2 to 4 atoms): 6 to 7 s each on 16 vCPUs (AMD EPYC, Intel Xeon).", "HSE06 band edges of a bulk crystal in our DFT code, 2 runs (2 to 4 atoms): 4 to 9 s each on 16 vCPUs (AMD EPYC).", "r²SCAN+rVV10 relaxation of a slab in our DFT code, 3 runs (36 to 72 atoms): 36 to 276 s each on 16 vCPUs (AMD EPYC).", "r²SCAN+rVV10 single point of a slab in our DFT code, 3 runs (36 to 72 atoms): 12 to 166 s each on 16 vCPUs (AMD EPYC)."]}